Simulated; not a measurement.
{"formula": "FrTaBr6", "space_group": "C2/c", "property": "band gap", "method": {"name": "HSE06, without phonons or spin–orbit coupling, but for the values that name the coupling", "program": "dft", "known_error": "We have no test on such crystals, and in our tests on other compounds of early transition metals HSE06 was usually wider than the measured gap, mostly an edge of absorption, by 0.4 to 1.0 eV."}, "notes": ["HSE06's band edges were sought on its k-mesh, at points where the ground state's bands lie at or near their edges, and where its own levels pointed to a narrower gap. So a place that symmetry doesn't fix is usually taken from those bands, and is only rough.", "The change that spin–orbit coupling makes to the gap is from HSE06 made self-consistent with it.", "Coordinates of k are in the reciprocal axes of the conventional cell.", "The remaining notes are on the crystal's structure and ground state.", "Nearly all the compounds of Fr from which the hull is built are copies of like elements' compounds, so a missing competing phase is likelier than usual."], "values": {"band_gap_eV": 2.98, "gap_type": "indirect", "valence_top_at": "near k = (0, 0.15, 0)", "conduction_bottom_at": "zone-boundary point k = (0.5, 0.5, −0.5)", "least_direct_gap_eV": 3.02, "least_direct_gap_at": "zone-boundary point k = (0.5, 0.5, −0.5)", "band_gap_with_spin_orbit_eV": 2.72, "least_direct_gap_with_spin_orbit_eV": 2.77}, "structure": {"cell": {"a": 12.762, "b": 6.607, "c": 12.892, "beta": 101.48}, "sites": [["Fr", "4e", 0, 0.1019, 0.25], ["Ta", "4c", 0.25, 0.25, 0], ["Br", "8f", 0.0776, 0.3951, 0.8966], ["Br", "8f", 0.1512, 0.0621, 0.538], ["Br", "8f", 0.2141, 0.4159, 0.1656]], "relaxed_in": "r²SCAN+rVV10", "starting_structure": "a guess, made by putting other elements into another crystal's structure, with its cell estimated from like compounds, by learned potentials and a fit to DFT's volumes"}, "ground_state": {"method": "r²SCAN+rVV10", "program": "dft", "energy_above_hull_meV_per_atom": 0, "band_gap_eV": 2.29, "band_gap_with_spin_orbit_eV": 2.08, "magnetic_order": "none"}, "run_times": {"this_property": ["HSE06 single point with band energies, 2 runs (16 atoms): 8 s (9 k-points, bands at 2 k-points) and 17 s (24 k-points, bands at 4 k-points) on 32 vCPUs (AMD EPYC).", "HSE06+SOC single point with band energies (16 atoms, 9 k-points, bands at 2 k-points): 4.4 min on 32 vCPUs (AMD EPYC).", "Together these used 2.6 vCPU-hours."]}}